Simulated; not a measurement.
{"material": "P-6m2 MoP(10-11) on F-43m NbFeSb(110)", "family": "metals on semiconductors and insulators", "design": {"substrate": "NbFeSb", "film": "MoP", "fit": 1}, "method": "One abrupt interface between two stoichiometric slabs in vacuum, at 0 K, with the film strained to the substrate. Indices are on the axes of each space group's standard setting. Each crystal was relaxed beforehand in r²SCAN+rVV10 in VASP. The learned potential PET-MAD ranked its faces and endings, and with D3 chose the arrangement, and but for magnetic metals and some other magnets set the film's thinning and inner displacements and each slab's far face, which DFT holds as they are. r²SCAN+rVV10 in our DFT code (PAW, 480 eV, dipole correction) relaxed up to 6 Å on each side of the interface, and the same atoms of each slab alone, for up to three pairs of endings. The values are those of the pair with the highest work of separation less the cost of its two cuts, which is the potential's less what the bare slabs gain in DFT. Band edges are those of the unstrained bulk crystals in HSE06, plus any spin–orbit shift from r²SCAN in VASP, lined up by the atoms' potentials in each slab's middle, and followed to the interface along any field there.", "check_against_measurements": {"summary": "The barriers were compared with published measurements on 249 pairs, whatever face was measured and with a pair's two barriers related by its measured gap, and were 0.45 eV off for electrons and 0.53 for holes (root mean square), with the largest misses on wide gaps. Their differences between two substrates under one metal beat predicting none, though for electrons only narrowly without the gaps of over 5 eV, but those between two metals on one substrate didn't: they were 0.44 eV off against 0.38, though 70% of those measured at 0.2 eV or more had the right sign. The works were compared with those of 62 pairs, mostly from liquid drops on ceramics or glass and then raised by 28% (the median by which the solid metals' calculated surface energies exceed their liquids' measured surface tensions), and were 0.76 J/m² too high on average, most of all on nitrides, SiC and diamond, and their differences were worse than predicting none (1.04 against 0.54 J/m²). The dipole is unchecked. Where two metals' barriers were calculated to differ by 0.65 eV or more, the measured difference was typically a third of that, so a ranking of metals is the calculation's, and may not hold in real contacts. The 25 electron barriers that were calculated at 0.6 eV or less, with 1.5 eV or more for holes, were 0.5 eV too low on average. About a fifth of the library was added after this comparison: most of its magnets, ordered alloys and semimetals, every crystal of over 24 atoms, and those with Pr, Nd or a noble gas. Eleven electron barriers with those metals, seven of them Cr's, were then 0.77 eV off, or 0.43 without Cr on BN, which was 2.2 eV too low. Three more were stopped unfinished.", "properties": {"electron barrier": {"bar": "missed, with an error in a change of substrate of 0.63 eV, against a bar of 0.40 and 1.31 for predicting no change", "least_change_taken_as_resolved": "0.65 eV"}, "hole barrier": {"bar": "missed, with an error in a change of substrate of 0.80 eV, against a bar of 0.40 and 1.71 for predicting no change", "least_change_taken_as_resolved": "0.8 eV"}}, "failed": {"a barrier's change between two metals on one substrate": "an error of 0.44 eV, against a bar of 0.40 and 0.38 for predicting no change", "work of separation": "an error in a change of 1.04 J/m², against a bar of 0.45 and 0.54 for predicting no change"}}, "known_limit": "Against measurements of liquid metals on crystals with a gap, this method's works of separation did worse than predicting no change. They are those of ideal, clean faces, and can be many times the measured ones, above all on diamond, SiC and nitrides. Our DFT code often warns that a k-mesh, which is shifted off Γ, lacks the crystal's symmetry. For 107 bulk crystals with that warning, the HSE06 gaps were within 0.1 eV of VASP's. Its effect on the slabs is untested.", "warnings": ["Nothing tests how far the two crystals would react in time, or whether this interface could be grown. Other faces, endings or oxygen contents can give very different values."], "caution": "Some of these results are doubtful; see the notes after them.", "substrate": {"formula": "NbFeSb", "space_group": "F-43m", "lattice_lengths_A": [5.91, 5.91, 5.91], "face": "(110)", "cells_in_the_ending": 1, "outer_planes_before_relaxing": "NbFeSb, NbFeSb at 2.1 Å", "on_the_relaxed_bare_face": "each element's outermost atom lies at a depth of 0.0 Å for Sb, 0.3 Å for Nb and 0.3 Å for Fe", "hse06_gap_eV": 1.26, "r2scan_rvv10_gap_without_spin_orbit_coupling_eV": 0.75, "spin_orbit_coupling_included": true, "bare_ionisation_energy_eV": 4.71, "bare_electron_affinity_eV": 3.45}, "film": {"formula": "MoP", "space_group": "P-6m2", "lattice_lengths_A": [3.229, 3.229, 3.18], "face": "(10-11)", "cells_in_the_ending": 1, "outer_planes_before_relaxing": "Mo, P at 0.4 Å, Mo at 2.1 Å, P at 2.5 Å", "on_the_relaxed_bare_face": "each element's outermost atom lies at a depth of 0.0 Å for Mo and 0.1 Å for P", "note": "The lattice lengths are the unstrained crystal's, and the bare levels the strained film's.", "bare_work_function_eV": 4.21}, "fit": "7 cells of MoP(10-11) on 4 of NbFeSb(110), with [10-1-2] along [1-10], in 98.8 Å² and 216 atoms; the film is strained by +4.6% and −1.3% in the plane and −0.6% along its normal", "values": {"electron_barrier_eV": 0.42, "hole_barrier_eV": 0.84, "work_of_separation_J_per_m2": 3.29, "shortest_distance_across_A": 2.27, "interface_dipole_eV": 0.34}, "standard_errors": {}, "definitions": {"electron_barrier_eV": "The substrate's conduction edge less the Fermi level.", "hole_barrier_eV": "The Fermi level less the substrate's valence edge.", "work_of_separation_J_per_m2": "The energy to part the interface into two relaxed slabs, with the film still strained.", "shortest_distance_across_A": "The shortest distance between an atom of the substrate and one of the film.", "interface_dipole_eV": "How far joining raises the film's levels against the substrate's, from where a common vacuum level puts them."}, "search": ["the learned potential PET-MAD, with D3's dispersion, relaxed 32 placings, and has a work of separation of 3.32 J/m² for this one", "NbFeSb ends, before relaxing and in one cell of its face, in NbFeSb, NbFeSb at 2.1 Å", "MoP ends, before relaxing and in one cell of its face, in Mo, P at 0.4 Å, Mo at 2.1 Å, P at 2.5 Å"], "other_endings": [], "bonding": "shortest distance across 2.27 Å (P–Fe, the film's atom first); contacts within 1.17 times their covalent radii and 0.7 Å of both atoms' shortest: P–Fe 4.0 per nm² at 2.27–2.64 Å, Mo–Fe 5.1 per nm² at 2.54–2.89 Å, P–Nb 3.0 per nm² at 2.58–2.80 Å, Mo–Nb 5.1 per nm² at 2.63–2.93 Å, Mo–Sb 5.1 per nm² at 2.66–3.03 Å", "structure": {"cell_A": [[-8.358, 0.0, 0.0], [-4.179, -11.82, 0.0], [0.0, 0.0, 48.0]], "symbols": "Nb Fe Sb Nb Fe Sb Nb Fe Sb Nb Fe Sb Nb Fe Sb Nb Fe Sb Nb Fe Sb Nb Fe Sb Nb Fe Sb Nb Fe Sb Nb Fe Sb Nb Fe Sb Nb Fe Sb Nb Fe Sb Nb Fe Sb Nb Fe Sb Nb Fe Sb Nb Fe Sb Nb Fe Sb Nb Fe Sb Nb Fe Sb Nb Fe Sb Nb Fe Sb Nb Fe Sb Nb Fe Sb Nb Fe Sb Nb Fe Sb Nb Fe Sb Nb Fe Sb Nb Fe Sb Nb Fe Sb Nb Fe Sb Nb Fe Sb Nb Fe Sb Nb Fe Sb Nb Fe Sb Nb Fe Sb Nb Fe Sb Nb Fe Sb Nb Fe Sb Nb Fe Sb Nb Fe Sb Nb Fe Sb Nb Fe Sb P Mo P Mo P Mo P Mo P Mo P Mo P Mo P Mo P Mo P Mo P Mo P Mo P Mo P Mo P Mo P Mo P Mo P Mo P Mo P Mo P Mo P Mo P Mo P Mo P Mo P Mo P Mo P Mo P Mo P Mo P Mo P Mo P Mo P Mo P Mo P Mo P Mo P Mo P Mo P Mo P Mo P Mo", "substrate_atoms": 132, "positions_from_the_learned_potential_A": [[-8.36, -5.86, 7.3], [-6.27, -4.43, 7.36], [-8.36, -2.87, 7.01], [-6.27, -2.95, 9.2], [-8.36, -1.42, 9.27], [-6.27, -5.91, 9.34], [-8.36, -5.9, 11.39], [-6.27, -4.42, 11.4], [-8.36, -2.94, 11.34], [-6.27, -2.96, 13.46], [-8.36, -1.48, 13.46], [-6.27, -0.0, 13.46], [-8.36, -5.91, 15.55], [-6.27, -4.43, 15.55], [-8.36, -2.96, 15.55], [-6.27, -2.96, 17.64], [-8.36, -1.48, 17.64], [-6.27, -5.91, 17.64], [-8.36, -5.91, 19.73], [-6.27, -4.43, 19.73], [-8.36, -2.96, 19.73], [-6.27, -2.96, 21.82], [-8.36, -1.48, 21.82], [-6.27, -5.91, 21.82], [-8.35, -5.91, 23.93], [-6.27, -4.43, 23.92], [-8.36, -2.97, 23.88], [-6.29, -2.92, 25.99], [-8.4, -1.46, 25.91], [-6.23, -5.87, 26.02], [-8.17, -5.83, 28.18], [-6.29, -4.28, 28.14], [-8.47, -2.84, 28.0], [-4.18, -5.86, 7.3], [-2.09, -4.43, 7.36], [-4.18, -2.87, 7.01], [-2.09, -2.95, 9.2], [-4.18, -1.42, 9.27], [-2.09, -5.91, 9.34], [-4.18, -5.9, 11.39], [-2.09, -4.42, 11.4], [-4.18, -2.94, 11.34], [-2.09, -2.96, 13.46], [-4.18, -1.48, 13.46], [-2.09, -0.0, 13.46], [-4.18, -5.91, 15.55], [-2.09, -4.43, 15.55], [-4.18, -2.96, 15.55], [-2.09, -2.96, 17.64], [-4.18, -1.48, 17.64], [-10.45, -5.91, 17.64], [-4.18, -5.91, 19.73], [-2.09, -4.43, 19.73], [-4.18, -2.96, 19.73], [-2.09, -2.96, 21.82], [-4.18, -1.48, 21.82], [-2.09, -5.91, 21.82], [-4.16, -5.92, 23.91], [-2.09, -4.44, 23.91], [-4.19, -2.97, 23.89], [-2.1, -2.98, 25.95], [-4.17, -1.51, 25.97], [-10.41, -5.93, 26.04], [-4.17, -5.97, 28.12], [-2.06, -4.62, 28.18], [-4.12, -3.04, 27.99], [-8.36, -11.77, 7.3], [-6.27, -10.34, 7.36], [-8.36, -8.78, 7.01], [-6.27, -8.86, 9.2], [-8.36, -7.33, 9.27], [-6.27, -11.82, 9.34], [-8.36, -11.81, 11.39], [-6.27, -10.33, 11.4], [-8.36, -8.85, 11.34], [-6.27, -8.87, 13.46], [-8.36, -7.39, 13.46], [-6.27, -5.91, 13.46], [-4.18, 0.0, 15.55], [-6.27, -10.34, 15.55], [-8.36, -8.87, 15.55], [-6.27, -8.87, 17.64], [-8.36, -7.39, 17.64], [-2.09, 0.0, 17.64], [-4.18, 0.0, 19.73], [-6.27, -10.34, 19.73], [-8.36, -8.87, 19.73], [-6.27, -8.87, 21.82], [-8.36, -7.39, 21.82], [-2.09, 0.0, 21.82], [-8.35, -11.82, 23.89], [-6.29, -10.34, 23.91], [-8.36, -8.86, 23.9], [-6.31, -8.85, 26.02], [-8.32, -7.37, 26.0], [-6.35, -11.8, 26.03], [-4.21, -0.1, 28.27], [-6.28, -10.33, 28.2], [-8.46, -8.79, 28.11], [-4.18, -11.77, 7.3], [-10.45, -10.34, 7.36], [-4.18, -8.78, 7.01], [-10.45, -8.86, 9.2], [-4.18, -7.33, 9.27], [-10.45, -11.82, 9.34], [-4.18, -11.81, 11.39], [-10.45, -10.33, 11.4], [-4.18, -8.85, 11.34], [-10.45, -8.87, 13.46], [-4.18, -7.39, 13.46], [-10.45, -5.91, 13.46], [-8.36, 0.0, 15.55], [-10.45, -10.34, 15.55], [-4.18, -8.87, 15.55], [-10.45, -8.87, 17.64], [-4.18, -7.39, 17.64], [-6.27, 0.0, 17.64], [0.0, 0.0, 19.73], [-10.45, -10.34, 19.73], [-4.18, -8.87, 19.73], [-10.45, -8.87, 21.82], [-4.18, -7.39, 21.82], [-6.27, 0.0, 21.82], [-4.19, -11.82, 23.92], [-10.44, -10.34, 23.89], [-4.19, -8.88, 23.9], [-10.43, -8.89, 25.97], [-4.17, -7.39, 25.94], [-6.22, -0.02, 25.96], [-4.18, -11.72, 27.91], [-10.44, -10.49, 28.04], [-4.15, -8.9, 27.95], [-6.48, -8.66, 40.99], [-8.91, -8.65, 40.49], [-8.3, -10.34, 38.89], [-6.5, -8.66, 38.51], [-5.91, -10.35, 36.81], [-8.32, -10.35, 36.44], [-7.72, -8.67, 34.71], [-5.95, -10.36, 34.36], [-9.53, -10.35, 32.68], [-7.75, -8.66, 32.27], [-7.03, -10.37, 30.35], [-1.13, -0.32, 30.27], [-10.66, -6.97, 40.99], [-4.73, -6.97, 40.49], [-4.12, -8.66, 38.89], [-10.68, -6.97, 38.51], [-10.09, -8.66, 36.81], [-4.14, -8.66, 36.44], [-3.54, -6.97, 34.74], [-10.13, -8.65, 34.37], [-5.33, -8.66, 32.67], [-3.58, -6.94, 32.33], [-11.33, -8.59, 30.61], [-9.51, -10.18, 30.32], [-6.48, -5.28, 40.99], [-8.91, -5.28, 40.49], [-8.3, -6.97, 38.89], [-6.5, -5.28, 38.51], [-5.91, -6.97, 36.81], [-8.32, -6.97, 36.44], [-7.72, -5.28, 34.72], [-5.95, -6.98, 34.39], [-9.52, -6.97, 32.66], [-7.78, -5.28, 32.3], [-7.12, -6.95, 30.5], [-5.34, -8.56, 30.31], [-2.3, -3.59, 40.99], [-4.73, -3.59, 40.49], [-4.12, -5.28, 38.89], [-2.33, -3.59, 38.51], [-10.09, -5.28, 36.81], [-4.14, -5.28, 36.44], [-3.54, -3.59, 34.71], [-10.13, -5.28, 34.38], [-5.37, -5.28, 32.75], [-3.58, -3.62, 32.27], [-2.94, -5.27, 30.34], [-9.53, -6.98, 30.28], [-6.48, -1.9, 40.99], [-8.91, -1.9, 40.49], [-8.3, -3.59, 38.89], [-6.5, -1.9, 38.51], [-5.91, -3.59, 36.81], [-8.32, -3.59, 36.44], [-7.72, -1.9, 34.69], [-5.95, -3.57, 34.37], [-9.52, -3.58, 32.72], [-7.76, -1.92, 32.25], [-7.1, -3.68, 30.38], [-5.36, -5.34, 30.41], [-2.3, -0.21, 40.99], [-4.73, -0.21, 40.49], [-4.12, -1.9, 38.89], [-2.33, -0.21, 38.51], [-1.73, -1.9, 36.81], [-4.14, -1.9, 36.44], [-3.55, -0.21, 34.7], [-1.77, -1.88, 34.38], [-5.35, -1.9, 32.61], [-3.57, -0.21, 32.26], [-2.92, -1.9, 30.51], [-9.51, -3.62, 30.37], [-10.66, -10.34, 40.99], [-4.73, -10.34, 40.49], [-8.3, -0.21, 38.89], [-10.68, -10.35, 38.51], [-5.91, -0.21, 36.81], [-8.32, -0.22, 36.44], [-11.9, -10.35, 34.69], [-5.95, -0.22, 34.35], [-1.13, -0.22, 32.63], [-11.92, -10.36, 32.25], [-6.95, -0.16, 30.06], [-5.31, -2.02, 30.23]], "relaxed_positions_A": [[-8.36, -5.86, 7.3], [-6.27, -4.43, 7.36], [-8.36, -2.87, 7.01], [-6.27, -2.95, 9.2], [-8.36, -1.42, 9.27], [-6.27, -5.91, 9.34], [-8.36, -5.9, 11.39], [-6.27, -4.42, 11.4], [-8.36, -2.94, 11.34], [-6.27, -2.96, 13.46], [-8.36, -1.48, 13.46], [-6.27, 0.0, 13.46], [-8.36, -5.91, 15.55], [-6.27, -4.43, 15.55], [-8.36, -2.96, 15.55], [-6.27, -2.96, 17.64], [-8.36, -1.48, 17.64], [-6.27, -5.91, 17.64], [-8.36, -5.91, 19.73], [-6.27, -4.43, 19.73], [-8.36, -2.96, 19.73], [-6.27, -2.96, 21.82], [-8.36, -1.48, 21.82], [-6.27, -5.91, 21.82], [-8.34, -5.92, 23.92], [-6.28, -4.44, 23.93], [-8.36, -2.97, 23.88], [-6.3, -2.94, 26.0], [-8.4, -1.49, 25.92], [-6.25, -5.88, 26.04], [-8.2, -5.85, 28.23], [-6.28, -4.3, 28.19], [-8.47, -2.84, 28.02], [-4.18, -5.86, 7.3], [-2.09, -4.43, 7.36], [-4.18, -2.87, 7.01], [-2.09, -2.95, 9.2], [-4.18, -1.42, 9.27], [-2.09, -5.91, 9.34], [-4.18, -5.9, 11.39], [-2.09, -4.42, 11.4], [-4.18, -2.94, 11.34], [-2.09, -2.96, 13.46], [-4.18, -1.48, 13.46], [-2.09, 0.0, 13.46], [-4.18, -5.91, 15.55], [-2.09, -4.43, 15.55], [-4.18, -2.96, 15.55], [-2.09, -2.96, 17.64], [-4.18, -1.48, 17.64], [-10.45, -5.91, 17.64], [-4.18, -5.91, 19.73], [-2.09, -4.43, 19.73], [-4.18, -2.96, 19.73], [-2.09, -2.96, 21.82], [-4.18, -1.48, 21.82], [-2.09, -5.91, 21.82], [-4.17, -5.93, 23.92], [-2.09, -4.44, 23.93], [-4.19, -2.97, 23.89], [-2.11, -2.99, 25.96], [-4.18, -1.52, 25.99], [-10.41, -5.95, 26.03], [-4.15, -5.93, 28.12], [-2.08, -4.59, 28.21], [-4.13, -3.0, 28.02], [-8.36, -11.77, 7.3], [-6.27, -10.34, 7.36], [-8.36, -8.78, 7.01], [-6.27, -8.86, 9.2], [-8.36, -7.33, 9.27], [-6.27, -11.82, 9.34], [-8.36, -11.81, 11.39], [-6.27, -10.33, 11.4], [-8.36, -8.85, 11.34], [-6.27, -8.87, 13.46], [-8.36, -7.39, 13.46], [-6.27, -5.91, 13.46], [-4.18, 0.0, 15.55], [-6.27, -10.34, 15.55], [-8.36, -8.87, 15.55], [-6.27, -8.87, 17.64], [-8.36, -7.39, 17.64], [-2.09, 0.0, 17.64], [-4.18, 0.0, 19.73], [-6.27, -10.34, 19.73], [-8.36, -8.87, 19.73], [-6.27, -8.87, 21.82], [-8.36, -7.39, 21.82], [-2.09, 0.0, 21.82], [-8.35, -11.83, 23.88], [-6.29, -10.35, 23.93], [-8.36, -8.86, 23.9], [-6.31, -8.85, 26.02], [-8.31, -7.39, 26.01], [-6.34, -11.82, 26.03], [-4.28, -0.05, 28.19], [-6.28, -10.36, 28.24], [-8.49, -8.78, 28.11], [-4.18, -11.77, 7.3], [-10.45, -10.34, 7.36], [-4.18, -8.78, 7.01], [-10.45, -8.86, 9.2], [-4.18, -7.33, 9.27], [-10.45, -11.82, 9.34], [-4.18, -11.81, 11.39], [-10.45, -10.33, 11.4], [-4.18, -8.85, 11.34], [-10.45, -8.87, 13.46], [-4.18, -7.39, 13.46], [-10.45, -5.91, 13.46], [-8.36, 0.0, 15.55], [-10.45, -10.34, 15.55], [-4.18, -8.87, 15.55], [-10.45, -8.87, 17.64], [-4.18, -7.39, 17.64], [-6.27, 0.0, 17.64], [0.0, 0.0, 19.73], [-10.45, -10.34, 19.73], [-4.18, -8.87, 19.73], [-10.45, -8.87, 21.82], [-4.18, -7.39, 21.82], [-6.27, 0.0, 21.82], [-4.2, -11.83, 23.91], [-10.44, -10.34, 23.9], [-4.2, -8.88, 23.9], [-10.45, -8.9, 25.96], [-4.19, -7.4, 25.95], [-6.24, -0.03, 25.93], [-4.17, -11.72, 27.93], [-10.47, -10.47, 28.02], [-4.16, -8.87, 27.96], [-6.44, -8.66, 41.03], [-8.86, -8.66, 40.52], [-8.25, -10.35, 38.92], [-6.46, -8.66, 38.54], [-5.87, -10.35, 36.84], [-8.27, -10.35, 36.47], [-7.69, -8.67, 34.75], [-5.92, -10.37, 34.39], [-9.51, -10.35, 32.73], [-7.74, -8.67, 32.29], [-7.01, -10.4, 30.39], [-1.08, -0.26, 30.3], [-10.62, -6.97, 41.03], [-4.69, -6.97, 40.52], [-4.08, -8.66, 38.92], [-10.64, -6.97, 38.54], [-10.05, -8.66, 36.84], [-4.1, -8.66, 36.47], [-3.51, -6.98, 34.76], [-10.1, -8.66, 34.41], [-5.31, -8.66, 32.72], [-3.56, -6.95, 32.33], [-11.3, -8.62, 30.63], [-9.46, -10.25, 30.35], [-6.44, -5.28, 41.03], [-8.86, -5.28, 40.52], [-8.25, -6.97, 38.92], [-6.46, -5.28, 38.54], [-5.87, -6.97, 36.84], [-8.27, -6.97, 36.47], [-7.69, -5.28, 34.76], [-5.92, -6.98, 34.42], [-9.5, -6.98, 32.72], [-7.76, -5.28, 32.32], [-7.12, -6.97, 30.55], [-5.34, -8.61, 30.33], [-2.26, -3.59, 41.03], [-4.69, -3.59, 40.52], [-4.08, -5.28, 38.92], [-2.28, -3.6, 38.54], [-10.05, -5.28, 36.84], [-4.1, -5.28, 36.47], [-3.51, -3.59, 34.75], [-10.1, -5.29, 34.4], [-5.36, -5.28, 32.77], [-3.55, -3.62, 32.29], [-2.94, -5.28, 30.4], [-9.51, -6.96, 30.3], [-6.44, -1.9, 41.03], [-8.86, -1.9, 40.52], [-8.25, -3.59, 38.92], [-6.46, -1.91, 38.54], [-5.87, -3.59, 36.84], [-8.27, -3.6, 36.47], [-7.69, -1.91, 34.73], [-5.92, -3.58, 34.4], [-9.49, -3.58, 32.75], [-7.73, -1.93, 32.26], [-7.05, -3.65, 30.44], [-5.35, -5.36, 30.39], [-2.26, -0.22, 41.03], [-4.69, -0.22, 40.52], [-4.08, -1.9, 38.92], [-2.28, -0.22, 38.54], [-1.69, -1.91, 36.84], [-4.1, -1.91, 36.47], [-3.52, -0.22, 34.75], [-1.74, -1.89, 34.4], [-5.32, -1.9, 32.66], [-3.54, -0.21, 32.31], [-2.87, -1.89, 30.61], [-9.48, -3.67, 30.37], [-10.62, -10.35, 41.03], [-4.69, -10.35, 40.52], [-8.25, -0.22, 38.92], [-10.64, -10.35, 38.54], [-5.87, -0.22, 36.84], [-8.27, -0.22, 36.47], [-11.87, -10.35, 34.73], [-5.93, -0.23, 34.39], [-1.12, -0.23, 32.69], [-11.92, -10.34, 32.28], [-6.96, -0.13, 30.09], [-5.26, -1.89, 30.24]], "largest_force_eV_per_A": 0.048}, "notes_on_the_results": {"warnings": ["The slab of NbFeSb carries a field, by which its levels are put 0.27 eV lower at the interface than in its middle. The values are less sure for that.", "Alone, the slab of NbFeSb has states deep in its gap, as a face that isn't fully reconstructed does. Its bare levels, the dipole and the work may therefore be far from a real surface's, and so may the line-up where the crystals hardly bond."]}, "run_times": ["structure search with the learned potential PET-MAD and D3 (216 atoms): 421 s on 16 vCPUs (AMD EPYC).", "r²SCAN+rVV10 potentials and edges of a bulk crystal in our DFT code (3 atoms): 3 s on 16 vCPUs (AMD EPYC).", "HSE06 band edges of a bulk crystal in our DFT code (3 atoms): 11 s on 16 vCPUs (AMD EPYC).", "r²SCAN+rVV10 relaxation of a slab in our DFT code, 3 runs (84 to 216 atoms): 143 to 1,319 s each on 16 vCPUs (Intel Xeon).", "r²SCAN+rVV10 single point of a slab in our DFT code (216 atoms): 567 s on 60 vCPUs (Intel Xeon).", "r²SCAN+rVV10 single point of a slab in our DFT code, 2 runs (84 to 132 atoms): 110 to 869 s each on 16 vCPUs (Intel Xeon)."]}